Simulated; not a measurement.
{"reaction": "TiH3I + H2 → TiH4 + HI", "what": "Hydrogenolysis in the gas: one H of H2 takes the place of I on Ti, and that leaves with the other.", "about": "One reaction of two uncharged molecules in the gas. The first is a precursor for atomic layer or chemical vapour deposition, a fragment of one or the product of its earlier exchanges, and the other a co-reactant, etchant, by-product or radical that it may meet. Such reactions run where doses overlap, and are only analogues of those on a surface. The reaction was listed by rule, so the same pair may react faster in another way, and its molecules may never have been made. Each is taken as a monomer, though some, such as BH3 and many of Al's, dimerise. Formulas show which atoms are joined, and no multiple bonds.", "method": {"program": "PySCF 2.15.1, in Gaussian basis sets with density fitting. Elements beyond Kr have scalar-relativistic core potentials, and lighter ones no relativity.", "search": "The learned potential OrbMol-v2 searched each molecule's shapes, conformers and spins. It sought the path from random guesses with the bonds half made, and by drawing the free molecules together, and followed each saddle down on both sides. Isomers of one complex are taken to interconvert freely.", "structures": "The lowest few forms of each molecule and the lowest path's saddles were relaxed in ωB97X-D3(BJ), in def2-TZVP with def2-SVP on C and H. So were that path's intermediates, and the reactants' complex and the deepest one where the potential binds them by over 34 kJ/mol, in one whole spin. That functional also gave the harmonic vibrations (by finite differences), the dipoles, the Mayer bond orders and the Hirshfeld charges, whose free atoms are spherical, spin-restricted Hartree–Fock ones.", "energies": "Single points on those structures in def2-TZVPD, with no counterpoise correction. ωB97M-V is the main method, and each molecule has the spin that is lowest in it. Open shells are unrestricted, and so is a singlet saddle, pair's complex or molecule with a partly filled d shell, where ωB97X-D3(BJ) finds that lower. Those states were tested for stability only in that functional, from which the others start. The d⁰ molecules of Cr, Ru and Os were tested too, unless a doubt says otherwise, but are taken as open shells only where all four functionals prefer that by 8 kJ/mol or more, since exact exchange favours it. Other singlet molecules are restricted and untested. r²SCAN has no exact exchange, and usually puts barriers too low. Spin–orbit coupling is left out, but for the levels of free O, OH and halogen atoms, which are from separate first-order PBE0 runs in our DFT code.", "CCSD(T)": "On restricted Hartree–Fock orbitals with a frozen core, in def2-TZVPP, plus MP2's change on going to def2-QZVPP. It isn't extrapolated to a complete basis. Transition metals' outer s and p shells, and the d shells of Ga to Br and In to I, are correlated in these valence bases with no counterpoise correction, which overbinds their saddles and complexes (by up to 26 kJ/mol, or 39%, in a few tests in MP2).", "thermal_terms": "Ideal gases at 1 bar, of rigid rotors with unscaled harmonic vibrations, each in one conformer. The entropy of modes under about 100 cm⁻¹ is damped by Grimme's formula. All the methods share these terms.", "rates": "Transition-state theory from the free reactants over each saddle, with Eckart's tunnelling. That is in series with their meeting, as hard spheres 5 Å across, and with the products' parting, by detailed balance with such a meeting (or for a single product, with its falling apart at kT/h). They're forward rates, in the limit of high pressure, with any complex in a steady state. An error of 10 kJ/mol changes one eightfold at 300 °C. The shared entropies' error can be tenfold too, and isn't in the spread."}, "known_errors": ["Against measurements on small molecules, ωB97M-V missed three of our five marks. Its reaction enthalpies are off by 7 kJ/mol on average (8%) in 27 cases with no transition metal, which passed, and by 20 (24%) in 14 with one, which missed. Its 16 rates of abstraction are off threefold on average, which passed. Its 12 other rates are off twentyfold, and their changes between like cases by 106%, which missed. The worst are its only two of transition metals: Ti(NMe2)4 with NH3 is ten million times too slow, for no known reason, and Fe(CO)4 with H2, which changes spin, 20,000 times too fast. Its 20 activation energies are off by 7 kJ/mol (42%), which missed. In that order CCSD(T), which lacks that Ti case, is off by 6%, 16%, elevenfold, eightfold and 21%. Four more cases have no calculated rate. Nearly all the rates are of silanes and germanes, and none is of Mo, W, Ru, Rh or Ir, nor of an exchange between centres, a silylation, an addition to an oxo or a transfer of O.", "In 47 random cases with a rate, most of them small, a separate search from other random starts gave one over ten times higher in 1 (2%), by 300,000 times, and over ten times lower in 2.", "DFT refines only the potential's lowest saddle for a stage, unless that fails. "], "molecules": {"TiH3I": {"spin": "singlet", "reacting_bonds": ["Ti–I 2.51 Å, order 1.20"], "dipole_D": 0.42, "symmetry_number": 3}, "H2": {"spin": "singlet", "reacting_bonds": ["H–H 0.76 Å, order 1.00"], "dipole_D": 0.0, "symmetry_number": 2}, "TiH4": {"spin": "singlet", "reacting_bonds": ["Ti–H 1.69 Å, order 0.97"], "dipole_D": 0.0, "symmetry_number": 12}, "HI": {"spin": "singlet", "reacting_bonds": ["H–I 1.61 Å, order 0.99"], "dipole_D": 0.51, "symmetry_number": 1}}, "reaction_enthalpy_at_298_K_kJ_mol": {"ωB97M-V": 175.0, "PW6B95-D3(BJ)": 189.0, "PBE0-D3(BJ)": 186.6, "r²SCAN-D4": 198.2, "CCSD(T)": 196.7, "range": "23.2 kJ/mol, 12% of their mean size", "signs": "agree"}, "of_which_zero_point_kJ_mol": -0.8, "reaction_entropy_at_298_K_J_mol_K": 7.6, "ωB97M-V_reaction_free_energy_at_1_bar_kJ_mol": {"100 °C": 172.2, "200 °C": 171.8, "300 °C": 171.6, "400 °C": 171.4}, "paths": [{"whole_spin": "singlet", "tries": 64, "path": "The lowest found. A lower one may exist.", "stages": [{"no_barrier": "On the potential the free products can fall together into the reactants' complex with no barrier. ωB97X-D3(BJ) single points at 19 places on that approach, from +0 to -224 kJ/mol over those molecules in their lowest spins, show none over 4 kJ/mol, though one between two of them wouldn't show, and that functional and basis tend to bind more than ωB97M-V does."}], "lowest_complexes_found": [{"what": "the products' complex", "enthalpy_over_the_free_reactants_at_298_K_kJ_mol": {"ωB97M-V": 155.9, "PW6B95-D3(BJ)": 163.3, "PBE0-D3(BJ)": 155.5, "r²SCAN-D4": 168.3, "range": "12.8 kJ/mol, 8% of their mean size", "signs": "agree"}, "entropy_at_298_K_J_mol_K": -91.6, "parting": ["Ti–I 2.77 Å, order 0.51", "H–H 3.62 Å, order 0.00"], "forming": ["Ti–H 1.71 Å, order 0.96", "H–I 1.62 Å, order 0.95"], "charge_on_the_first_reactants_atoms_e": 0.1}]}], "rates": {"no_saddle": "The methods enter only by the reaction's free energy, so their agreement says nothing of the rate's error.", "°C": [100, 200, 300, 400], "log10_rate_constant_cm3_per_molecule_and_s": {"ωB97M-V": [-33.5, -28.4, -25.0, -22.6], "PW6B95-D3(BJ)": [-35.5, -29.9, -26.3, -23.7], "PBE0-D3(BJ)": [-35.2, -29.6, -26.0, -23.5], "r²SCAN-D4": [-36.8, -30.9, -27.1, -24.4], "CCSD(T)": [-36.6, -30.8, -27.0, -24.3], "range": [3.3, 2.5, 2.1, 1.8]}, "ωB97M-V_log10_chance_per_collision": [-24.7, -19.6, -16.3, -13.9], "ωB97M-V_limited_at_300_°C_by": "the products' parting, so this is only a ceiling, and the need to line up can make the real rate far lower"}, "run_times": ["search over shapes, conformers and spins, with the learned potential OrbMol-v2, 4 runs (2 to 5 atoms): 7 to 18 s each on 4 vCPUs (AMD EPYC, Intel Xeon).", "ωB97X-D3(BJ) relaxations and vibrations, and single points in four functionals, in PySCF, 4 runs (2 to 5 atoms): 8 to 79 s each on 4 vCPUs (AMD EPYC).", "search for a reaction's path, with the learned potential OrbMol-v2 (7 atoms): 134 s on 16 vCPUs (Intel Xeon).", "ωB97X-D3(BJ) single points along a path, in PySCF (7 atoms): 116 s on 4 vCPUs (Intel Xeon).", "ωB97X-D3(BJ) relaxation of a complex, its vibrations, and single points in four functionals, in PySCF (7 atoms): 256 s on 4 vCPUs (Intel Xeon).", "CCSD(T) in a triple-zeta basis, and MP2 in that and a quadruple-zeta one, in PySCF, 4 runs (2 to 5 atoms): 4 to 242 s each on 4 vCPUs (AMD EPYC)."]}